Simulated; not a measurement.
{"series": "Ordered monolayers: R–COOH → RCOO* + H*; bare rutile SnO₂(110); 3.11 molecules per nm²", "what_changes": "the tail", "about": "These values are gathered from the members' own records, and the series may have further members that aren't given here. A pair of members is compared in the methods that have both. The methods disagree on it if two put it in opposite orders, each by more than any stated margin, and it's otherwise too close to tell if one is within that margin. Signs are counted likewise. A percentage is null where the mean size is within the margin. Agreement between methods doesn't show that they're right.", "quantities": [{"quantity": "the energy of the equation, per molecule, in eV", "methods_and_checks": ["Plane-wave PAW DFT in VASP 6.6.1, at 0 K with no vibrations. rev-vdW-DF2 relaxed the structures, and r²SCAN+rVV10, optB88-vdW and BEEF-vdW are single points on those. These calculations missed our marks against measured monolayers, as their changes of work function are off by 69 to 87%, mostly too negative, and their energies are unchecked. A second, harder search of 55 random layers found a packing over 0.1 eV lower for 3 of them, by up to 0.3 eV (16%). It moved their changes of work function, which depend strongly on the packing, by about 0.14 eV (12%) on average, and by up to 1.6 eV."], "members": [{"member": "R = ethyl", "rev-vdW-DF2": -2.43, "r²SCAN+rVV10": -2.76, "optB88-vdW": -2.6, "BEEF-vdW": -2.1}, {"member": "R = butyl", "rev-vdW-DF2": -2.63, "r²SCAN+rVV10": -2.96, "optB88-vdW": -2.88, "BEEF-vdW": -2.27}, {"member": "R = 1H,1H,2H,2H-perfluorohexyl", "rev-vdW-DF2": -2.69, "r²SCAN+rVV10": -3.15, "optB88-vdW": -3.07, "BEEF-vdW": -2.43}, {"member": "R = pentafluorophenyl", "rev-vdW-DF2": -2.68, "r²SCAN+rVV10": -3.08, "optB88-vdW": -2.95, "BEEF-vdW": -2.4}, {"member": "R = phenyl", "rev-vdW-DF2": -2.54, "r²SCAN+rVV10": -2.91, "optB88-vdW": -2.76, "BEEF-vdW": -2.19}, {"member": "R = benzyl", "rev-vdW-DF2": -2.75, "r²SCAN+rVV10": -3.1, "optB88-vdW": -3.02, "BEEF-vdW": -2.37}, {"member": "R = octyl", "rev-vdW-DF2": -2.89, "r²SCAN+rVV10": -3.2, "optB88-vdW": -3.25, "BEEF-vdW": -2.57}, {"member": "R = 11-aminoundecyl", "rev-vdW-DF2": -3.22, "r²SCAN+rVV10": -3.54, "optB88-vdW": -3.71, "BEEF-vdW": -2.82}, {"member": "R = 11-hydroxyundecyl", "rev-vdW-DF2": -3.22, "r²SCAN+rVV10": -3.56, "optB88-vdW": -3.71, "BEEF-vdW": -2.72}, {"member": "R = undec-10-enyl", "rev-vdW-DF2": -3.07, "r²SCAN+rVV10": -3.39, "optB88-vdW": -3.52, "BEEF-vdW": -2.74}, {"member": "R = undecyl", "rev-vdW-DF2": -3.1, "r²SCAN+rVV10": -3.42, "optB88-vdW": -3.57, "BEEF-vdW": -2.7}, {"member": "R = 12,12,12-trifluorododecyl", "rev-vdW-DF2": -3.29, "r²SCAN+rVV10": -3.65, "optB88-vdW": -3.83, "BEEF-vdW": -2.81}, {"member": "R = biphenyl-4-yl", "rev-vdW-DF2": -2.79, "r²SCAN+rVV10": -3.18, "optB88-vdW": -3.13, "BEEF-vdW": -2.41}, {"member": "R = dodecyl", "rev-vdW-DF2": -3.23, "r²SCAN+rVV10": -3.56, "optB88-vdW": -3.74, "BEEF-vdW": -2.72}, {"member": "R = octadecyl", "rev-vdW-DF2": -3.76, "r²SCAN+rVV10": -4.1, "optB88-vdW": -4.49, "BEEF-vdW": -3.12}], "agreement": {"margin": 0.1, "all methods": {"on_each_member's_sign": {"agree": 15, "disagree": 0}, "on_each_pair's_order": {"agree": 78, "disagree": 0, "too_close_to_tell": 27}}, "r²SCAN+rVV10 against rev-vdW-DF2": {"on_each_member's_sign": {"agree": 15, "disagree": 0}, "on_each_pair's_order": {"agree": 86, "disagree": 0, "too_close_to_tell": 19}, "mean_difference": -0.351, "mean_absolute_difference_as_percent_of_the_mean_size": 11.9, "mean_absolute_difference_in_changes_between_members_as_percent_of_their_mean_size": 10.3}, "optB88-vdW against rev-vdW-DF2": {"on_each_member's_sign": {"agree": 15, "disagree": 0}, "on_each_pair's_order": {"agree": 89, "disagree": 0, "too_close_to_tell": 16}, "mean_difference": -0.396, "mean_absolute_difference_as_percent_of_the_mean_size": 13.4, "mean_absolute_difference_in_changes_between_members_as_percent_of_their_mean_size": 41.9}, "BEEF-vdW against rev-vdW-DF2": {"on_each_member's_sign": {"agree": 15, "disagree": 0}, "on_each_pair's_order": {"agree": 80, "disagree": 0, "too_close_to_tell": 25}, "mean_difference": 0.395, "mean_absolute_difference_as_percent_of_the_mean_size": 13.4, "mean_absolute_difference_in_changes_between_members_as_percent_of_their_mean_size": 27.3}}}, {"quantity": "the change of work function, in eV", "methods_and_checks": ["Plane-wave PAW DFT in VASP 6.6.1, at 0 K with no vibrations. rev-vdW-DF2 relaxed the structures, and r²SCAN+rVV10, optB88-vdW and BEEF-vdW are single points on those. These calculations missed our marks against measured monolayers, as their changes of work function are off by 69 to 87%, mostly too negative, and their energies are unchecked. A second, harder search of 55 random layers found a packing over 0.1 eV lower for 3 of them, by up to 0.3 eV (16%). It moved their changes of work function, which depend strongly on the packing, by about 0.14 eV (12%) on average, and by up to 1.6 eV."], "members": [{"member": "R = ethyl", "rev-vdW-DF2": -1.95, "r²SCAN+rVV10": -2.01, "optB88-vdW": -1.95, "BEEF-vdW": -1.87}, {"member": "R = butyl", "rev-vdW-DF2": -1.77, "r²SCAN+rVV10": -1.82, "optB88-vdW": -1.77, "BEEF-vdW": -1.71}, {"member": "R = 1H,1H,2H,2H-perfluorohexyl", "rev-vdW-DF2": -0.17, "r²SCAN+rVV10": -0.2, "optB88-vdW": -0.15, "BEEF-vdW": -0.08}, {"member": "R = pentafluorophenyl", "rev-vdW-DF2": -0.64, "r²SCAN+rVV10": -0.71, "optB88-vdW": -0.63, "BEEF-vdW": -0.54}, {"member": "R = phenyl", "rev-vdW-DF2": -2.22, "r²SCAN+rVV10": -2.29, "optB88-vdW": -2.23, "BEEF-vdW": -2.15}, {"member": "R = benzyl", "rev-vdW-DF2": -1.58, "r²SCAN+rVV10": -1.62, "optB88-vdW": -1.58, "BEEF-vdW": -1.51}, {"member": "R = octyl", "rev-vdW-DF2": -1.77, "r²SCAN+rVV10": -1.82, "optB88-vdW": -1.77, "BEEF-vdW": -1.7}, {"member": "R = 11-aminoundecyl", "rev-vdW-DF2": -2.5, "r²SCAN+rVV10": -2.56, "optB88-vdW": -2.5, "BEEF-vdW": -2.4}, {"member": "R = 11-hydroxyundecyl", "rev-vdW-DF2": -2.51, "r²SCAN+rVV10": -2.57, "optB88-vdW": -2.51, "BEEF-vdW": -2.43}, {"member": "R = undec-10-enyl", "rev-vdW-DF2": -1.67, "r²SCAN+rVV10": -1.71, "optB88-vdW": -1.67, "BEEF-vdW": -1.59}, {"member": "R = undecyl", "rev-vdW-DF2": -1.74, "r²SCAN+rVV10": -1.8, "optB88-vdW": -1.74, "BEEF-vdW": -1.67}, {"member": "R = 12,12,12-trifluorododecyl", "rev-vdW-DF2": -1.19, "r²SCAN+rVV10": -1.23, "optB88-vdW": -1.18, "BEEF-vdW": -1.11}, {"member": "R = biphenyl-4-yl", "rev-vdW-DF2": -2.11, "r²SCAN+rVV10": -2.18, "optB88-vdW": -2.12, "BEEF-vdW": -2.05}, {"member": "R = dodecyl", "rev-vdW-DF2": -1.74, "r²SCAN+rVV10": -1.79, "optB88-vdW": -1.74, "BEEF-vdW": -1.67}, {"member": "R = octadecyl", "rev-vdW-DF2": -1.73, "r²SCAN+rVV10": -1.78, "optB88-vdW": -1.73, "BEEF-vdW": -1.66}], "agreement": {"margin": 0.3, "all methods": {"on_each_member's_sign": {"agree": 14, "disagree": 0, "too_close_to_tell": 1}, "on_each_pair's_order": {"agree": 72, "disagree": 0, "too_close_to_tell": 33}}, "r²SCAN+rVV10 against rev-vdW-DF2": {"on_each_member's_sign": {"agree": 14, "disagree": 0, "too_close_to_tell": 1}, "on_each_pair's_order": {"agree": 72, "disagree": 0, "too_close_to_tell": 33}, "mean_difference": -0.0533, "mean_absolute_difference_as_percent_of_the_mean_size": 3.2, "mean_absolute_difference_in_changes_between_members_as_percent_of_their_mean_size": 2.1}, "optB88-vdW against rev-vdW-DF2": {"on_each_member's_sign": {"agree": 14, "disagree": 0, "too_close_to_tell": 1}, "on_each_pair's_order": {"agree": 72, "disagree": 0, "too_close_to_tell": 33}, "mean_difference": 0.00133, "mean_absolute_difference_as_percent_of_the_mean_size": 0.2, "mean_absolute_difference_in_changes_between_members_as_percent_of_their_mean_size": 1.1}, "BEEF-vdW against rev-vdW-DF2": {"on_each_member's_sign": {"agree": 14, "disagree": 0, "too_close_to_tell": 1}, "on_each_pair's_order": {"agree": 72, "disagree": 0, "too_close_to_tell": 33}, "mean_difference": 0.0767, "mean_absolute_difference_as_percent_of_the_mean_size": 4.5, "mean_absolute_difference_in_changes_between_members_as_percent_of_their_mean_size": 2.0}}}]}